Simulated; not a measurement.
{"formula": "RaAgBr3", "space_group": "C2/m", "property": "orbital make-up of the electronic states", "method": {"name": "r²SCAN+rVV10, with Löwdin's projections of the states", "program": "our DFT code", "known_error": "In our tests on 61 crystals, our DFT code and VASP agreed within 0.05 eV on a centre and 1 point on a share nine times in ten, but another choice of orbitals often changes a share by 10 to 60% of itself, and typically moves a centre by 0.1 eV, or by 0.3 for an early metal's d and 0.7 for a metal's p."}, "notes": ["Our DFT code projects the states on free atoms' orbitals, made orthogonal by Löwdin's method, and our own script averages over energy, so counts and shares are approximate.", "A shell's centre is the mean energy of the middle 80% of its filled states, over all its element's atoms, and its marks are the means around their 10% and 90% points. Its count includes its share of the bonds, so a formally empty shell has one too.", "Energies are from the valence-band top, and states are counted down to −12 eV, or −17 for Br 4p. A shell may have gaps between its marks, so its centre is a mean and needn't be a level. Weight in a distant band can pull a mark far out, and the centre too.", "The shares of the highest filled and the lowest empty state are means over any states that are degenerate with them. Those within 0.3 eV can differ, since a flatter band nearby can outweigh that state.", "The empty d shell of Ra is projected on for the shares, and not for the counts.", "The d shell of Ra is wide enough to take in part of the neighbours' states, so its weight in the filled states can be too high.", "These states are calculated without spin–orbit coupling, which would split Br 4p.", "The remaining notes are on the crystal's structure and ground state.", "Nearly all the compounds of Ra from which the hull is built are copies of like elements' compounds, so a missing competing phase is likelier than usual.", "r²SCAN+rVV10 puts Cu's and Ag's filled d levels too high, so such a compound's gap is typically 1 to 2 eV too narrow, and can close."], "caution": "Some of these results are doubtful; see the notes after them.", "values": {"filled_shells": {"Ag 4d": {"electrons_per_atom": 9.9, "centre_eV": -2.03, "lower_mark_eV": -3.3, "upper_mark_eV": -0.5}, "Br 4p": {"electrons_per_atom": 5.7, "centre_eV": -1.98, "lower_mark_eV": -3.4, "upper_mark_eV": -0.5}}, "shares_within_0.3_eV_of_the_valence_band_top_percent": {"Br 4p": 63, "Ag 4d": 34, "Ra 6d": 1, "the rest": 2}, "shares_within_0.3_eV_of_the_conduction_band_bottom_percent": {"Br 4p": 8, "Ra 6d": 2, "Ag 4d": 1, "the rest": 89}, "shares_of_the_highest_filled_state_percent": {"Br 4p": 68, "Ag 4d": 30, "the rest": 1}, "shares_of_the_lowest_empty_state_percent": {"Br 4p": 5, "Ra 6d": 2, "Ag 4d": 1, "the rest": 93}}, "structure": {"cell": {"a": 13.942, "b": 10.005, "c": 4.921, "beta": 91.13}, "sites": [["Ag", "4g", 0, 0.1962, 0], ["Ra", "4i", 0.2636, 0, 0.7681], ["Br", "4i", 0.1044, 0, 0.2618], ["Br", "8j", 0.1414, 0.3058, 0.7304]], "relaxed_in": "r²SCAN+rVV10", "starting_structure": "a guess, made by putting other elements into another crystal's structure, with its cell estimated from like compounds, by learned potentials and a fit to DFT's volumes"}, "ground_state": {"method": "r²SCAN+rVV10", "program": "our DFT code", "energy_above_hull_meV_per_atom": 61, "magnetic_order": "none"}, "notes_on_the_results": {"notes": ["The rest of the states lies in shells that aren't named, such as most elements' outer s, or in no orbital, as between the atoms. At the conduction-band bottom it is so large that the named shells are a poor description. Most metals' empty p shells aren't projected on, so their neighbours' counts and shares take in part of that weight."]}, "run_times": {"this_property": ["Our DFT code, r²SCAN+rVV10 single point with density of states, 2 runs (10 atoms, 45 k-points, 539-point k-mesh for the density of states): 15 to 72 s each on 16 vCPUs.", "Of these, the runs added for the analysis of the shells (methods run: r²SCAN+rVV10) used 4.0 vCPU-minutes.", "Of these, the runs added for the analysis of the band edges (methods run: r²SCAN+rVV10) used 19 vCPU-minutes.", "A calculation may also rest on runs that weren't added for it."]}}